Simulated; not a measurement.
{"formula": "WMoBe4", "space_group": "P-3m1", "property": "plasma frequency and Fermi velocity", "method": {"name": "r²SCAN", "program": "The DFT code and BoltzTraP2 26.3.1", "known_error": "In our tests on 28 metals, its plasma frequencies missed the measured ones by 13% in the median and were mostly too high, most of all in the magnets Fe and FeSn, at 1.7 and 2.6 times the measured."}, "notes": ["BoltzTraP2 interpolated the bands from 1410 irreducible k-points. The sums over the Fermi surface are at 300 K, without spin–orbit coupling. The plasma frequency is Drude's, unscreened. All electrons are taken to have one mean free path λ, which isn't calculated. Correlations that make electrons heavier are left out."], "structure": {"cell": {"a": 4.439, "c": 7.298}, "sites": [["W", "2d", "1/3", "2/3", 0.0634], ["Mo", "2d", "1/3", "2/3", 0.4374], ["Be", "1a", 0, 0, 0], ["Be", "1b", 0, 0, 0.5], ["Be", "6i", 0.17, 0.83, 0.7512]], "relaxed_in": "r²SCAN", "starting_structure": "a guess, made by putting other elements into another crystal's structure, and relaxing or resizing it with learned potentials"}, "values": {"plasma_frequency_eV": 3.59, "rms_fermi_velocity_1e5_m_per_s": 4.01, "resistivity_times_mean_free_path_1e-16_ohm_m2": 16.8, "lowest_plasma_frequency_eV": 3.2, "highest_plasma_frequency_eV": 4.27, "resistivity_times_mean_free_path_along_best_axis_1e-16_ohm_m2": 12.4, "resistivity_times_mean_free_path_along_worst_axis_1e-16_ohm_m2": 20.5}, "ground_state": {"method": "r²SCAN", "program": "dft", "energy_above_hull_meV_per_atom": 0, "magnetic_order": "none"}, "notes_on_the_results": {"notes": ["The plasma frequency is 3.20 eV in the ab plane and 4.27 along c, with a root mean square of 3.59. On their own k-mesh, these sums have 0.32 states per eV and atom at the Fermi level.", "The resistivity times λ is 20.5 × 10⁻¹⁶ Ω m² in the ab plane and 12.4 along c, with a harmonic mean of 16.8."]}, "run_times": {"this_property": ["r²SCAN single point with band energies (12 atoms, 450 k-points, bands at 82 k-points): 16 s on 4 vCPUs (Intel Xeon).", "r²SCAN single point with band energies, 6 runs (12 atoms, 450 k-points): from 4 s (bands at 211 k-points) to 18 s (bands at 320 k-points) on 16 vCPUs, summing to 55 s.", "BoltzTraP2, band interpolation and Boltzmann transport, 4 runs (12 atoms, 4 bands): from 4 s (82 irreducible k-points) to 15 s (1,410 irreducible k-points) on 4 vCPUs (AMD EPYC), summing to 32 s.", "Together these used 18 vCPU-minutes."]}}